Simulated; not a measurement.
{"property": "nucleation of a metal on a surface: a small cluster, flat against heaped", "metal": "W", "atoms": 4, "substrate": "α-cristobalite SiO₂(101) with 2.4 OSiMe₃ and 2.4 OH per nm²", "series": ["W clusters on α-cristobalite SiO₂(101) with 2.4 OSiMe₃ and 2.4 OH per nm², by the number of atoms", "Clusters of 4 atoms on α-cristobalite SiO₂(101) with 2.4 OSiMe₃ and 2.4 OH per nm², by the metal", "Clusters of 4 W atoms, by the substrate"], "slab": "The slab was cut from the bulk crystal, with two sheets of tetrahedra. Its lowest layers are held at the bulk's places, and their cut bonds are capped with H. Its top was annealed with the learned potential PET-MAD-S 1.6, and r²SCAN+rVV10 then chose among several forms. SiMe₃ took the place of H in half of the silanols. Its cell has 160 atoms. The groups are crowded, and this is one of several ways to place them.", "method": "Plane-wave PAW DFT, with a dipole correction, a 2×2 k-mesh and 0.03 eV of Gaussian smearing, from which the energies are extrapolated to none. r²SCAN+rVV10 (cutoff 570 eV) chose the structures. PBEsol (510 eV) and rev-vdW-DF2 (510 eV) relaxed those again wherever they give a value, with no wider search. All are on r²SCAN+rVV10's lattice. HSE06+D3(BJ) (510 eV) gives single points on r²SCAN+rVV10's structures. In the DFT code each final energy had a search for lower electronic states with collinear spins, which doesn't try every magnetic order. There is no spin–orbit, zero-point or thermal term, and no vibrations were calculated. The free atom is in each method's lowest state, which needn't be the real atom's.", "search": "The learned potentials PET-MAD-S v1.6.0 and PET-OMat-S v1.0.0 (with D3) and a third one relaxed 522 random, grown and altered starts, some of them as deep as the lone adatom, and any that split or came within 4.3 Å of its periodic image was dropped. r²SCAN+rVV10 at 450 eV on a 1×1 k-mesh shifted off Γ began to relax 46 of their low structures, and went on with 11, of which 4 had the full settings. A potential also chose some of the relaxations' steps, but every structure here ends on DFT's own forces (at most 0.06 eV/Å, or 0.08 in the other relaxed methods).", "definitions": "A cluster is heaped if an atom sits on top of others, or stands over 1.2 Å above one and clearly further from the slab, so an upright one counts. Any other is called flat, and can be tilted, puckered or even three-dimensional. Either may be a saddle. One under which a bond of the slab has parted counts apart, as reacted. Reactions, alloying and defects weren't searched for. But for their difference, the energies are of the lower of flat and heaped, and a positive binding is a gain.", "known_errors": "This method missed our own marks against measurements. In r²SCAN+rVV10, dimers' binding on metals had a median error of 47% (0.09 eV; always guessing the measured median gives 34%), too strong in 6 of 14, with the right sign in 10 of 11 changes over 0.1 eV. Lone atoms' binding, nearly all on metals, had a median error of 26% (0.53 eV; always guessing the measured median gives 15%), too strong in 21 of 26, with the right sign in 48 of 62 changes over 0.1 eV. Whether the flat cluster of six is the lower gave the observed wetting in 50 of 59 pairs, and wrongly said 'wets' in 9 and 'does not wet' in 0, while guessing that metals alone are wetted gets 50. No nitride, silica or passivated face was among these. A search of twice the effort from another seed, on 25 random pairs of this sort, ended over 0.1 eV lower for 8 of 129 structures and as much higher for 1 (by at most 1.2 eV, or 11% of that one's binding against free atoms). It found 6 forms that the first hadn't, and missed 3. With a denser mesh (and a metal one layer thicker) or a wider sheet, the binding per atom of 12 clusters of four against free atoms moved by at most 0.09 eV (2%). Heaped less flat moved by at most 0.11 eV (10% of its mean size), but for one case whose new search missed the lowest heap, by 2.0 eV.", "doubts": ["Some of these results are doubtful; see the notes after them."], "note": "Its flat form's atoms differ in height by 0.9 Å, so that form isn't a level layer. Its heaped form reaches 1.1 Å deeper than the flat one, into the surface or a hollow of it, and so isn't a mound on top.", "energies_eV": {"heaped less flat, for the whole cluster (positive if flat is lower)": {"r²SCAN+rVV10": -0.67, "PBEsol": -0.34, "rev-vdW-DF2": -0.48, "HSE06+D3(BJ)": -0.74}, "binding per atom, against lone adatoms": {"r²SCAN+rVV10": 3.37, "PBEsol": 4.42, "rev-vdW-DF2": 4.06, "HSE06+D3(BJ)": 3.04}, "binding of the last atom, against a lone adatom": {"r²SCAN+rVV10": 5.04, "rev-vdW-DF2": 5.62}, "energy per atom over the bulk metal": {"r²SCAN+rVV10": 4.45, "PBEsol": 4.37, "rev-vdW-DF2": 4.19}, "binding per atom, against free atoms": {"r²SCAN+rVV10": 3.9, "PBEsol": 4.78, "rev-vdW-DF2": 4.55, "HSE06+D3(BJ)": 3.72}, "binding against two clusters, of 2 and 2 atoms": {"r²SCAN+rVV10": 5.32, "PBEsol": 5.74, "rev-vdW-DF2": 5.27, "HSE06+D3(BJ)": 4.87}}, "agreement_on_the_sign": {"heaped less flat, for the whole cluster (positive if flat is lower)": "all 4 methods agree", "binding per atom, against lone adatoms": "all 4 methods agree"}, "reacted_over_the_lowest_intact_in_r²SCAN+rVV10_eV": -3.52, "structures_in_r²SCAN+rVV10": {"surface_cell_ang": [[12.86, 0.0], [-2.05, 12.69]], "flat": {"shape": "three-dimensional", "raised_atoms": 0, "distances_between_neighbours_ang": [2.25, 2.26, 2.3, 2.31, 3.06, 3.06], "each_atom's_nearest_in_the_slab_ang": ["H 2.12, C 2.66", "H 2.09, C 2.52", "H 2.64, H 2.67, H 2.81", "H 2.09, C 2.52"], "heights_over_the_clean_slab's_highest_atom_but_H_ang": [-0.71, 0.2, -0.34, 0.18], "largest_move_of_a_slab_atom_but_H_ang": 1.63, "bader_charge_e": 0.27, "atoms'_Hirshfeld_moments_muB": [0.0, 0.0, 0.0, 0.0], "moment_of_the_cell_muB": 0.0, "highest_filled_and_lowest_empty_level_on_the_mesh_from_the_vacuum_eV": [-3.44, -2.14], "binding_within_the_cluster_lifted_off_and_frozen_eV": 13.05, "binding_of_that_frozen_cluster_to_the_slab_eV": 1.87, "distance_to_its_periodic_image_ang": 9.8, "atoms_from_its_middle_ang": ["W -0.35 1.43 -0.54", "W 1.46 0.44 0.37", "W 0.37 -1.51 -0.17", "W -1.49 -0.36 0.35"], "nearest_slab_atoms_ang": ["H 2.89 1.48 -0.74", "H -2.91 -1.23 -0.91", "H -0.37 3.34 0.38", "H -3.41 -1.84 0.75", "H -1.28 3.65 -1.20", "H 3.92 0.16 0.01", "C -3.75 -1.34 -0.17", "C 3.80 1.25 -0.12", "H 1.10 -3.99 -0.72", "C -0.61 4.07 -0.44", "H -0.06 -4.01 0.65", "H -4.18 -0.36 0.06", "H 3.79 1.76 0.84", "H 1.28 0.06 -2.32", "C 0.42 -4.62 -0.13", "H -1.46 -3.07 -2.19", "H 2.52 3.58 0.38", "H -2.39 -3.40 -0.74"]}, "heaped": {"shape": "three-dimensional", "raised_atoms": 1, "distances_between_neighbours_ang": [2.28, 2.3, 2.42, 2.42, 2.57, 2.57], "each_atom's_nearest_in_the_slab_ang": ["H 2.23, H 2.47, C 2.69", "O 2.27, H 2.35", "H 2.90, H 3.17", "H 2.30, H 2.37, C 2.64"], "heights_over_the_clean_slab's_highest_atom_but_H_ang": [-1.12, -1.78, 0.58, -0.36], "largest_move_of_a_slab_atom_but_H_ang": 0.72, "bader_charge_e": 0.31, "atoms'_Hirshfeld_moments_muB": [0.2, 0.1, -0.3, -0.2], "moment_of_the_cell_muB": 0.0, "highest_filled_and_lowest_empty_level_on_the_mesh_from_the_vacuum_eV": [-3.06, -2.27], "binding_within_the_cluster_lifted_off_and_frozen_eV": 13.22, "binding_of_that_frozen_cluster_to_the_slab_eV": 2.37, "distance_to_its_periodic_image_ang": 10.6, "atoms_from_its_middle_ang": ["W 0.40 -1.35 -0.45", "W 0.23 0.97 -1.11", "W 0.79 0.11 1.25", "W -1.43 0.27 0.31"], "nearest_slab_atoms_ang": ["H 1.30 -3.36 -0.06", "O -0.12 2.44 -2.80", "H -3.34 1.17 -0.63", "H 0.86 2.99 -0.09", "H -3.73 -0.28 0.42", "H -1.23 -2.64 0.87", "C -4.02 0.74 0.13", "H 0.18 -3.84 -1.42", "C 1.21 -3.84 -1.05", "H 1.87 -3.33 -1.76", "H -0.68 3.20 -2.57", "H 2.71 -0.66 -2.02", "H 3.28 1.40 0.50", "H -4.03 1.38 1.02", "O 0.58 0.41 -4.23", "C 1.41 3.94 -0.27", "C -1.64 -3.67 0.75", "Si -0.24 1.77 -4.32"]}, "reacted": {"shape": "three-dimensional", "distances_between_neighbours_ang": [2.34, 2.35, 2.38, 2.41, 2.54, 2.6], "each_atom's_nearest_in_the_slab_ang": ["H 1.89, H 1.90, O 2.34", "H 1.90", "H 2.22, H 2.27, C 2.55, C 2.85", "H 1.85, O 1.99, C 2.25"], "heights_over_the_clean_slab's_highest_atom_but_H_ang": [-1.43, -0.01, 0.32, -1.78], "slab_bonds_parted": {"C–H": 1, "H–O": 1}, "largest_move_of_a_slab_atom_but_H_ang": 2.73, "bader_charge_e": 2.19, "atoms'_Hirshfeld_moments_muB": [0.0, 0.0, 0.0, 0.0], "moment_of_the_cell_muB": 0.0, "highest_filled_and_lowest_empty_level_on_the_mesh_from_the_vacuum_eV": [-3.35, -2.33], "distance_to_its_periodic_image_ang": 11.1, "atoms_from_its_middle_ang": ["W -0.97 0.91 -0.71", "W -0.86 -0.95 0.71", "W 0.91 0.57 1.05", "W 0.92 -0.54 -1.05"], "nearest_slab_atoms_ang": ["H 0.36 0.91 -2.07", "H -2.32 0.22 0.42", "O 1.66 -1.60 -2.57", "H 0.81 2.77 0.77", "C 2.96 0.19 -0.42", "H 3.14 0.52 0.63", "H -1.60 -2.89 -0.30", "O -2.24 1.71 -2.51", "H -2.57 -2.64 1.23", "H 2.49 2.63 1.46", "H -0.83 3.64 -0.50", "H -2.49 3.13 -0.07", "H 3.19 1.08 -1.03", "C -2.41 -3.29 0.34", "C 1.78 3.29 0.95", "H -2.84 2.46 -2.40", "C -1.72 3.89 0.09"]}}, "states_in_HSE06+D3(BJ)": {"flat": {"moment_of_the_cell_muB": 0.0, "highest_filled_and_lowest_empty_level_on_the_mesh_from_the_vacuum_eV": [-3.58, -1.85]}, "heaped": {"moment_of_the_cell_muB": 0.0, "highest_filled_and_lowest_empty_level_on_the_mesh_from_the_vacuum_eV": [-3.16, -1.97]}, "clean slab": {"band_edges_from_the_vacuum_on_a_2x2_mesh_through_Gamma_eV": [-7.51, -0.78]}, "D3's_part_of_heaped_less_flat_which_can_jump_with_coordination_eV": -0.21}, "lone_adatom": {"binding_against_the_free_atom_eV": {"r²SCAN+rVV10": 0.53, "PBEsol": 0.36, "rev-vdW-DF2": 0.48, "HSE06+D3(BJ)": 0.68}, "in_r²SCAN+rVV10": {"each_atom's_nearest_in_the_slab_ang": ["H 2.60, O 2.66, H 2.70"], "heights_over_the_clean_slab's_highest_atom_but_H_ang": [-1.54], "largest_move_of_a_slab_atom_but_H_ang": 0.7, "bader_charge_e": 0.16, "atoms'_Hirshfeld_moments_muB": [5.3], "moment_of_the_cell_muB": 6.0, "highest_filled_and_lowest_empty_level_on_the_mesh_from_the_vacuum_eV": [-3.39, -1.72]}}, "free_atom's_unpaired_electrons": {"r²SCAN+rVV10": 6.0, "PBEsol": 6.0, "rev-vdW-DF2": 6.0, "HSE06+D3(BJ)": 6.0}, "bulk_metal_cohesive_energy_eV": {"r²SCAN+rVV10": 8.35, "PBEsol": 9.14, "rev-vdW-DF2": 8.73}, "clean_slab_in_r²SCAN+rVV10": {"band_edges_from_the_vacuum_on_a_2x2_mesh_through_Gamma_eV": [-6.86, -0.93]}, "other_runs": "Those of the lone adatom, the clean slab and the other references are in this pair's record of two atoms, and each smaller cluster's in its own.", "notes_on_the_results": {"doubts": ["Under the lone adatom, a slab atom over 4.5 Å away moved by 0.5 Å, so its energy may include a change of the surface itself.", "The lone adatom lies 1.5 Å below the slab's highest atom but H, and so in the surface or a hollow of it.", "Under the flat cluster of 3, a slab atom over 4.5 Å away moved by 0.6 Å, so its energy may include a change of the surface itself.", "An atom of the flat cluster of 3 lies 2.0 Å below the slab's highest atom but H, and so in the surface or a hollow of it.", "Under the heaped cluster of 3, a slab atom over 4.5 Å away moved by 1.1 Å, so its energy may include a change of the surface itself.", "An atom of the heaped cluster of 3 lies 1.7 Å below the slab's highest atom but H, and so in the surface or a hollow of it.", "Under the flat cluster, a slab atom over 4.5 Å away moved by 1.6 Å, so its energy may include a change of the surface itself.", "An atom of the flat cluster lies 0.7 Å below the slab's highest atom but H, and so in the surface or a hollow of it.", "Under the heaped cluster, a slab atom over 4.5 Å away moved by 0.7 Å, so its energy may include a change of the surface itself.", "An atom of the heaped cluster lies 1.8 Å below the slab's highest atom but H, and so in the surface or a hollow of it.", "With 1, 2, 3 and 4 W a reacted structure lies lower in r²SCAN+rVV10, so the intact ones that the energies use are only metastable."]}, "run_times": ["relaxations with a learned potential, and not DFT, 5 runs (164 atoms): 1 to 31 s each on one shared H100.", "search for a cluster's structures on the learned potential PET-MAD-S v1.6.0 (164 atoms): 2,169 s on 8 vCPUs (AMD EPYC).", "search for a cluster's structures on the learned potential PET-OMat-S v1.0.0 (164 atoms): 2,026 s on 8 vCPUs (AMD EPYC).", "r²SCAN+rVV10 points of a first look at a cluster, in the DFT code, 5 runs (164 atoms): 437 to 809 s each on 8 vCPUs (AMD EPYC, AMD EPYC 9755, Intel Xeon).", "r²SCAN+rVV10 points of a first look at a cluster (first steps chosen on PET-MAD-S v1.6.0, corrected to them), in the DFT code, 6 runs (164 atoms): 564 to 1,633 s each on 8 vCPUs (AMD EPYC, AMD EPYC 9755, Intel Xeon).", "r²SCAN+rVV10 points of a first look at a cluster (first steps chosen on PET-OMat-S v1.0.0, corrected to them), in the DFT code, 13 runs (164 atoms): 270 to 2,077 s each on 8 vCPUs (AMD EPYC, AMD EPYC 9755, Intel Xeon).", "r²SCAN+rVV10 points of a first look at a cluster (first steps chosen on PET-MAD-S v1.6.0, corrected to them), in the DFT code, 13 runs (164 atoms): 33 to 45 s each on one H100.", "r²SCAN+rVV10 points that relax a cluster, in the DFT code, 3 runs (164 atoms): 177 to 474 s each on 8 vCPUs (AMD EPYC, AMD EPYC 9755, Intel Xeon).", "r²SCAN+rVV10 points that relax a cluster (first steps chosen on PET-MAD-S v1.6.0, corrected to them), in the DFT code, 3 runs (164 atoms): 657 to 4,758 s each on 8 vCPUs (AMD EPYC, AMD EPYC 9755, Intel Xeon).", "r²SCAN+rVV10 points that relax a cluster, with the search for lower states, in the DFT code, 2 runs (164 atoms): 1,849 to 2,063 s each on 16 vCPUs (Intel Xeon).", "search for a cluster's structures at the lone adatom's depth, on the learned potential PET-MAD-S v1.6.0, 3 runs (164 atoms): 496 to 1,101 s each on 16 vCPUs (AMD EPYC, Intel Xeon).", "search for a cluster's structures at the lone adatom's depth, on the learned potential PET-OMat-S v1.0.0, 3 runs (164 atoms): 602 to 759 s each on 16 vCPUs (AMD EPYC).", "r²SCAN+rVV10 points of a first look at a cluster (first steps chosen on PET-OMat-S v1.0.0, corrected to them), in the DFT code, 9 runs (164 atoms): 26 to 38 s each on one H100.", "r²SCAN+rVV10 points that relax a cluster (first steps chosen on PET-MAD-S v1.6.0, corrected to them), in the DFT code, 4 runs (164 atoms): 46 to 93 s each on one H100.", "r²SCAN+rVV10 points that relax a cluster (first steps chosen on PET-OMat-S v1.0.0, corrected to them), in the DFT code (164 atoms): 3,097 s on 8 vCPUs (Intel Xeon).", "r²SCAN+rVV10 points that relax a cluster, with the search for lower states (first steps chosen on PET-MAD-S v1.6.0, corrected to them), in the DFT code, 2 runs (164 atoms): 49 to 121 s each on one H100.", "PBEsol points that relax a cluster, with the search for lower states, in the DFT code, 2 runs (164 atoms): 455 to 777 s each on 16 vCPUs (AMD EPYC, Intel Xeon).", "rev-vdW-DF2 points that relax a cluster, with the search for lower states, in the DFT code, 2 runs (164 atoms): 452 to 1,441 s each on 16 vCPUs (AMD EPYC, Intel Xeon).", "HSE06+D3(BJ) single point, with no result as it ran out of memory: 12,189 s on 32 vCPUs (AMD EPYC).", "HSE06+D3(BJ) single point of a cluster on its slab, with the search for lower states, in the DFT code, 2 runs (164 atoms): 229 to 316 s each on one H100.", "r²SCAN+rVV10 single points of a cluster lifted off its slab, with the search for lower states, in the DFT code, 2 runs (4 atoms): 125 to 302 s each on 8 vCPUs (AMD EPYC)."]}